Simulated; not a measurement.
{"property": "binding of a point defect to a dislocation", "host": "Au", "host_structure": "fcc", "dislocation": "1/2⟨110⟩ edge dislocation", "burgers_vector": "1/2⟨110⟩, 2.89 Å long", "line": "⟨112⟩", "glide_plane": "{111}", "defect": "Fe in place of Au", "series": ["Substitutes for Au, and its vacancy, at the 1/2⟨110⟩ edge dislocation in Au, by defect", "Fe in place of Au at the dislocations of Au, by dislocation", "Substitutional Fe at the 1/2⟨110⟩ edge dislocation in fcc elements, by host"], "definition": "The defect's energy in the perfect crystal less that at its best place found at the core, each over the same cell without it, so that a positive value means attraction. The defect is defined by the atoms added and removed, and may take any shape.", "cell": "A periodic cell of 744 atoms, 10.0 Å long along the line, has two straight dislocations of opposite sign. Each lies 26 Å from the nearest other, and the cell was strained to cancel its mean normal stresses across the line, which leaves shear stresses of up to 0.5 GPa. Like dislocations repeat every 45 Å on a glide plane, which makes a split or spread core narrower than a lone one. One dislocation takes the defect.", "method": "Plane-wave PAW DFT in our DFT code, at 0 K, with no vibrations or spin–orbit coupling. Every run has a cutoff of 330 eV (the middle of its fade, and below the program's default for many elements), with our DFT code's larger frozen core for Au, and Gaussian smearing of 0.25 eV. PBEsol relaxed the structures, at its own lattice. The values in r²SCAN and RPBE are single points on those, scaled to each one's own volume. Each supercell's energy follows our DFT code's search for lower electronic states, magnetic ones included. The reference is a perfect supercell of 288 atoms with the same length along the line. Forces are under 0.02 eV/Å, with the atoms over 12 Å across the line from the defect held, on a 1×1×2 k-mesh that is shifted by a quarter step. Half-shifted meshes of 1×2×6 and 3×3×6 in the two cells, run from the same moments with no new search, change PBEsol's binding by -0.02 eV, which is added to each method's value. They also decide between places within 0.08 eV.", "search": "At the core the learned potential PET-OMat made 38 relaxations, from unlike sites and from random leaps. DFT relaxed 6 structures: the lowest of those and some sites picked for their strain or bonding. The perfect crystal was searched likewise, with 1 in DFT.", "known_errors": "This kind of calculation narrowly missed its check against measurements. r²SCAN gave 9 of 13 bindings within a factor of 1.5 (median error 18%), while H in Al, N in Fe, O in Ta and Ag in Al were 36 to 70% too weak. Differences between like cases had 13 of 16 signs right, but a median error of 53%, where 50% was allowed. That covers only the hosts Al, Fe, Ni, Cu, Ag, Ta and W. In a test with embedded-atom potentials, this cell bound a vacancy 16% more strongly in Al and 26% more strongly in Cu than a cell over twice as wide. In 5 DFT repeats, a line at least half as long again changed the binding by 0.015 eV (3%) on average. In 11 random cases, a search twice as wide and from another seed changed none by over 0.03 eV (3%). On nine bindings in Al, Cu, Mo and W, eight of them in smaller cells, r²SCAN in VASP differed by 0.012 eV (2%) on average, and by at most 0.035 eV (9%). On 27 in Al, Nb and Ta it differed by 0.029 eV (4%) on average, and most for Fe, whose moments differed too: by 0.12 eV (14%) in Ta, and by 0.23 eV in Nb, where our DFT code found no binding. In 58 tests of r²SCAN, PBEsol and RPBE on small cells, these settings gave forces within 0.5% of those at 600 eV with the default cores.", "binding_energy_eV": {"PBEsol": 0.07, "r²SCAN": 0.07, "RPBE": 0.06}, "agreement": "All find attraction. They span 0.01 eV, or 15% of their mean size.", "by_place": {"about": "PBEsol's binding at each unlike place that it relaxed, on the relaxations' mesh, plus the finer meshes' change of the best place's binding. So the other rows can be 0.1 eV off.", "columns": ["x from the core's middle (Å)", "y", "the clean site's volume (% over the crystal's)", "nearest atoms", "binding (eV)"], "rows": [[-5.5, -0.9, -1.3, "11 Au at 2.67–2.91 Å", 0.07], [6.8, -0.9, -1.1, "11 Au at 2.67–2.90 Å", 0.07], [-4.2, -0.9, -1.4, "11 Au at 2.67–2.91 Å", 0.06], [-2.9, -5.7, -0.7, "12 Au at 2.77–2.89 Å", 0.03], [15.3, -0.4, 0.0, "12 Au at 2.80–2.86 Å", -0.01, "between the dislocations"], [-4.8, 1.6, 5.3, "13 Au at 2.72–3.40 Å", -0.17]]}, "structures_in_PBEsol": {"about": "Of the main states. Atoms are given in Å from the guest, with z along the line, and at the core y normal to {111}. The crystal's nearest neighbours are 2.89 Å apart. A Löwdin charge depends on its basis, and suits only a comparison of the two places.", "clean_core": {"atoms_unlike_the_crystal's_by_common_neighbour_analysis_in_5.00_ang_of_line": {"hcp": 10, "other": 9}}, "at_the_core": {"ang_from_the_core's_middle": 5.6, "side": "the extra half-plane's (compressed)", "clean_site's_Voronoi_volume_percent_over_the_crystal's": -1.3, "nearest_atoms": "11 Au at 2.67–2.91 Å", "ang_off_its_site": 0.04, "host_atoms_that_moved_over_0.3_bonds": 0, "Lowdin_charge_e": 0.41, "moment_added_to_the_cell_muB": 3.0, "guest's_Hirshfeld_moment_muB": 3.01, "atoms": ["Fe 0.00 0.00 0.00", "Au 2.66 0.04 -0.16", "Au 1.33 0.03 2.35", "Au -2.69 0.18 0.13", "Au -0.70 2.37 1.15", "Au -1.35 0.10 -2.37", "Au 0.78 2.34 -1.25", "Au 1.26 -2.35 -0.85", "Au -1.51 -2.26 -0.77", "Au -0.12 -2.33 1.66", "Au -1.38 0.06 2.56", "Au 1.36 -0.02 -2.58", "Au 2.39 2.43 1.28", "Au -2.29 2.54 -1.37", "Au 2.69 -2.41 1.61", "Au -0.13 -2.38 -3.33", "Au -2.94 -2.25 1.76"]}, "in_the_perfect_crystal": {"nearest_atoms": "12 Au at 2.83–2.84 Å", "ang_off_its_site": 0.0, "host_atoms_that_moved_over_0.3_bonds": 0, "Lowdin_charge_e": 0.44, "moment_added_to_the_cell_muB": 3.2, "guest's_Hirshfeld_moment_muB": 3.08, "atoms": ["Fe 0.00 0.00 0.00", "Au 0.00 -2.31 1.63", "Au 2.83 0.00 0.00", "Au 1.42 -2.31 -0.83", "Au -1.41 2.31 0.82", "Au -1.42 0.00 2.46", "Au -2.84 0.00 -0.01", "Au -1.42 -2.31 -0.83", "Au 0.00 2.32 -1.63", "Au 1.42 0.00 2.46", "Au -1.41 0.00 -2.46", "Au 1.42 2.32 0.82", "Au 1.42 0.00 -2.46", "Au -2.89 -2.36 1.67", "Au 2.90 -2.36 1.66", "Au -2.89 2.36 -1.67", "Au 2.89 2.36 -1.67", "Au 0.00 2.36 3.35", "Au 0.00 -2.36 -3.35"]}}, "run_times": ["PBEsol relaxation of the host alone in the dipole's cell, with a search for lower electronic states, in our DFT code (744 atoms): 308 s on one H100.", "a search of a defect's sites and shapes, with the learned potential PET-OMat, 2 runs (288 to 744 atoms): 66 to 95 s each on 16 vCPUs (AMD EPYC 9755).", "PBEsol relaxation of the defect in the dipole's cell, with a search for lower electronic states, in our DFT code, 6 runs (744 atoms): 225 to 273 s each on one H100.", "PBEsol single point of the host alone in the dipole's cell, on a finer mesh, in our DFT code (744 atoms): 56 s on one H100.", "PBEsol single point of the defect in the dipole's cell, on a finer mesh, in our DFT code, 3 runs (744 atoms): 198 to 320 s each on one H100.", "r²SCAN single point of the defect in the dipole's cell, with a search for lower electronic states, in our DFT code (744 atoms): 492 s on one H100.", "r²SCAN single point of the host alone in the dipole's cell, with a search for lower electronic states, in our DFT code (744 atoms): 338 s on one H100.", "RPBE single point of the defect in the dipole's cell, with a search for lower electronic states, in our DFT code (744 atoms): 208 s on one H100.", "RPBE single point of the host alone in the dipole's cell, with a search for lower electronic states, in our DFT code (744 atoms): 200 s on one H100.", "PBEsol relaxation of the host alone in the perfect supercell, with a search for lower electronic states, in our DFT code (288 atoms): 30 s on one H100.", "PBEsol relaxation of the defect in the perfect supercell, with a search for lower electronic states, in our DFT code (288 atoms): 32 s on one H100.", "PBEsol single point of the host alone in the perfect supercell, on a finer mesh, in our DFT code (288 atoms): 30 s on one H100.", "PBEsol single point of the defect in the perfect supercell, on a finer mesh, in our DFT code (288 atoms): 76 s on one H100.", "r²SCAN single point of the defect in the perfect supercell, with a search for lower electronic states, in our DFT code (288 atoms): 115 s on one H100.", "r²SCAN single point of the host alone in the perfect supercell, with a search for lower electronic states, in our DFT code (288 atoms): 42 s on one H100.", "RPBE single point of the defect in the perfect supercell, with a search for lower electronic states, in our DFT code (288 atoms): 52 s on one H100.", "RPBE single point of the host alone in the perfect supercell, with a search for lower electronic states, in our DFT code (288 atoms): 31 s on one H100."]}